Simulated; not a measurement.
{"material": "R-3 ZnPtF₆(01-12) on Fdd2 PtF₄(100)", "family": "junctions of semiconductors and insulators", "design": {"substrate": "PtF4", "film": "ZnPtF6", "fit": 1}, "method": "One abrupt interface between two stoichiometric slabs in vacuum, at 0 K, with the film strained to the substrate. Indices are on the axes of each space group's standard setting. Each crystal was relaxed beforehand in r²SCAN+rVV10 in VASP. The learned potential PET-MAD ranked its faces and endings, and with D3 chose the arrangement, and but for magnetic metals and some other magnets set the film's thinning and inner displacements and each slab's far face, which DFT holds as they are. r²SCAN+rVV10 in our DFT code (PAW, 480 eV, dipole correction) relaxed up to 6 Å on each side of the interface, and the same atoms of each slab alone, for up to three pairs of endings. The values are those of the pair with the highest work of separation less the cost of its two cuts, which is the potential's less what the bare slabs gain in DFT. Band edges are those of the unstrained bulk crystals in HSE06, plus any spin–orbit shift from r²SCAN in VASP, lined up by the atoms' potentials in each slab's middle, and followed to the interface along any field there.", "check_against_measurements": {"summary": "The valence offsets were compared with published measurements on 103 pairs, whatever face was measured, and the conduction offsets on 40, many of them derived from measured gaps. They were 0.91 and 0.93 eV off (root mean square). Half of the valence offsets were within 0.38 eV, but 19 missed by over 1 eV, and the worst by 3.9 eV. Sorted afterwards, those with a face that is said to be made neutral by a partly filled plane, or with a warning of a field, did no better than predicting no change, and those with a gap of over 6 eV were about 1.2 eV off. The work and the dipole are unchecked. About a fifth of the library was added after this comparison: most of its magnets, ordered alloys and semimetals, every crystal of over 24 atoms, and those with Pr, Nd or a noble gas.", "properties": {"valence offset": {"bar": "missed, with a mean error in a change of 0.92 eV, against a bar of 0.35 and 1.76 for predicting no change", "least_change_taken_as_resolved": "0.95 eV"}, "conduction offset": {"bar": "missed, with a mean error in a change of 0.70 eV, against a bar of 0.35 and 1.42 for predicting no change", "least_change_taken_as_resolved": "0.95 eV"}}}, "known_limit": "Our DFT code often warns that a k-mesh, which is shifted off Γ, lacks the crystal's symmetry. For 107 bulk crystals with that warning, the HSE06 gaps were within 0.1 eV of VASP's. Its effect on the slabs is untested.", "warnings": ["Nothing tests how far the two crystals would react in time, or whether this interface could be grown. Other faces, endings or oxygen contents can give very different values."], "caution": "Some of these results are doubtful; see the notes after them.", "substrate": {"formula": "PtF4", "space_group": "Fdd2", "lattice_lengths_A": [9.236, 9.595, 5.534], "face": "(100)", "cells_in_the_ending": 1, "outer_planes_before_relaxing": "F₂, Pt at 1.2 Å, F₄ at 2.3 Å (the cut goes through a plane of F₄, and leaves it partly filled, with F₂)", "on_the_relaxed_bare_face": "each element's outermost atom lies at a depth of 0.0 Å for F and 1.4 Å for Pt", "hse06_gap_eV": 3.3, "r2scan_rvv10_gap_without_spin_orbit_coupling_eV": 1.82, "spin_orbit_coupling_included": true, "bare_ionisation_energy_eV": 11.73, "bare_electron_affinity_eV": 8.43}, "film": {"formula": "ZnPtF6", "space_group": "R-3", "lattice_lengths_A": [4.885, 4.885, 13.763], "face": "(01-12)", "cells_in_the_ending": 1, "outer_planes_before_relaxing": "F, F₂ at 1.2 Å, ZnPt at 1.8 Å, F₂ at 2.4 Å (the cut goes through a plane of F₂, and leaves it partly filled, with F)", "on_the_relaxed_bare_face": "each element's outermost atom lies at a depth of 0.0 Å for F, 1.7 Å for Pt and 1.9 Å for Zn", "note": "The lattice lengths are the unstrained crystal's, and the bare levels the strained film's.", "hse06_gap_eV": 4.27, "r2scan_rvv10_gap_without_spin_orbit_coupling_eV": 2.73, "spin_orbit_coupling_included": true, "bare_ionisation_energy_eV": 10.13, "bare_electron_affinity_eV": 5.87}, "fit": "2 cells of ZnPtF₆(01-12) on 2 of PtF₄(100), with [01-1-1] along [001], in 53.1 Å² and 160 atoms; the film is strained by +2.8% and −1.8% in the plane and +0.0% along its normal", "values": {"valence_offset_eV": -1.07, "conduction_offset_eV": -0.1, "work_of_separation_J_per_m2": 0.68, "shortest_distance_across_A": 2.0, "interface_dipole_eV": -2.66, "alignment": "between types I and II, as the two conduction edges are nearly level"}, "standard_errors": {}, "definitions": {"valence_offset_eV": "The film's valence edge less the substrate's.", "conduction_offset_eV": "The film's conduction edge less the substrate's.", "work_of_separation_J_per_m2": "The energy to part the interface into two relaxed slabs, with the film still strained.", "shortest_distance_across_A": "The shortest distance between an atom of the substrate and one of the film.", "interface_dipole_eV": "How far joining raises the film's levels against the substrate's, from where a common vacuum level puts them."}, "search": ["the learned potential PET-MAD, with D3's dispersion, relaxed 32 placings, and has a work of separation of 0.58 J/m² for this one", "PtF₄ ends, before relaxing and in one cell of its face, in F₂, Pt at 1.2 Å, F₄ at 2.3 Å (the cut goes through a plane of F₄, and leaves it partly filled, with F₂)", "ZnPtF₆ ends, before relaxing and in one cell of its face, in F, F₂ at 1.2 Å, ZnPt at 1.8 Å, F₂ at 2.4 Å (the cut goes through a plane of F₂, and leaves it partly filled, with F)"], "other_endings": [], "bonding": "shortest distance across 2.00 Å (Zn–F, the film's atom first); contacts within 1.17 times their covalent radii and 0.7 Å of both atoms' shortest: Zn–F 1.9 per nm² at 2.00 Å, F–Pt 3.8 per nm² at 2.02–2.17 Å", "structure": {"cell_A": [[5.534, 0.0, 0.0], [0.0, 9.595, 0.0], [0.0, 0.0, 50.4]], "symbols": "F F Pt F F F F Pt F F F F Pt F F F F Pt F F F F Pt F F F F Pt F F F F Pt F F F F Pt F F F F Pt F F F F Pt F F F F Pt F F F F Pt F F F F Pt F F F F Pt F F F F Pt F F F F Pt F F F F F Zn Pt F F F F F F Zn Pt F F F F F F Zn Pt F F F F F F Zn Pt F F F F F F Zn Pt F F F F F F Zn Pt F F F F F F Zn Pt F F F F F F Zn Pt F F F F F F Zn Pt F F F F F F Zn Pt F F F", "substrate_atoms": 80, "positions_from_the_learned_potential_A": [[3.14, 0.11, 6.7], [1.68, 2.53, 6.98], [3.95, 8.76, 8.08], [0.04, 0.1, 7.78], [3.32, 0.69, 9.24], [2.09, 2.95, 9.54], [4.89, 3.02, 8.46], [3.94, 2.36, 10.1], [0.02, 1.65, 10.77], [2.77, 1.69, 11.62], [4.18, 4.07, 11.17], [1.32, 4.08, 11.54], [2.74, 0.0, 12.63], [4.01, 0.8, 13.76], [1.26, 0.81, 13.77], [5.41, 3.21, 13.79], [2.63, 3.2, 13.8], [1.35, 2.4, 14.94], [2.63, 1.6, 16.07], [5.41, 1.59, 16.08], [1.26, 3.98, 16.1], [4.01, 4.0, 16.11], [5.5, 0.0, 17.24], [1.25, 0.8, 18.38], [4.03, 0.81, 18.39], [2.65, 3.21, 18.41], [5.4, 3.2, 18.41], [4.12, 2.4, 19.55], [5.41, 1.62, 20.67], [2.67, 1.49, 20.64], [4.13, 4.02, 20.66], [1.33, 4.05, 20.75], [2.77, 9.56, 21.88], [4.17, 0.67, 22.91], [1.55, 0.91, 23.2], [0.27, 3.28, 23.17], [3.01, 3.18, 22.58], [2.03, 2.67, 24.09], [3.59, 2.1, 25.0], [2.45, 4.3, 24.94], [0.37, 4.91, 6.7], [4.44, 7.33, 6.98], [1.18, 3.96, 8.08], [2.81, 4.9, 7.78], [0.55, 5.49, 9.24], [4.86, 7.75, 9.54], [2.12, 7.82, 8.46], [1.17, 7.16, 10.1], [2.78, 6.45, 10.77], [0.01, 6.48, 11.62], [1.42, 8.86, 11.17], [4.09, 8.88, 11.54], [5.5, 4.8, 12.63], [1.25, 5.6, 13.76], [4.03, 5.61, 13.77], [2.65, 8.01, 13.79], [5.4, 8.0, 13.8], [4.12, 7.2, 14.94], [5.4, 6.39, 16.07], [2.65, 6.38, 16.08], [4.03, 8.78, 16.1], [1.25, 8.79, 16.11], [2.74, 4.8, 17.24], [4.01, 5.6, 18.38], [1.26, 5.61, 18.39], [5.41, 8.01, 18.41], [2.63, 8.0, 18.41], [1.35, 7.2, 19.55], [2.63, 6.41, 20.67], [5.41, 6.34, 20.68], [1.25, 8.75, 20.77], [3.96, 8.71, 20.7], [0.03, 4.79, 21.89], [1.32, 5.63, 22.96], [3.97, 5.53, 22.96], [2.57, 8.06, 23.13], [5.32, 7.72, 23.2], [3.92, 7.05, 24.25], [5.15, 6.05, 25.25], [4.08, 8.53, 25.46], [3.99, 0.67, 43.7], [4.83, 2.93, 42.52], [2.08, 2.24, 42.54], [0.97, 3.71, 41.79], [3.76, 1.4, 41.97], [5.45, 0.57, 41.43], [2.67, 9.46, 41.44], [3.5, 2.16, 40.15], [0.72, 2.95, 40.01], [1.5, 0.52, 38.88], [4.32, 9.39, 38.86], [3.24, 1.4, 38.31], [0.47, 3.79, 38.27], [2.15, 2.98, 37.71], [4.99, 2.24, 37.69], [0.2, 9.37, 36.51], [3.01, 0.6, 36.45], [3.74, 2.95, 35.28], [1.06, 2.2, 35.26], [5.5, 3.79, 34.68], [2.74, 1.39, 34.68], [4.42, 0.58, 34.11], [1.73, 9.43, 34.08], [2.48, 2.17, 32.91], [5.28, 3.0, 32.84], [0.48, 0.55, 31.67], [3.33, 9.4, 31.66], [2.24, 1.4, 31.11], [5.01, 3.79, 31.09], [1.16, 3.0, 30.5], [3.98, 2.24, 30.5], [4.78, 9.33, 29.29], [2.07, 0.64, 29.24], [2.74, 2.99, 27.99], [5.5, 2.12, 28.06], [4.57, 3.74, 27.57], [1.71, 1.4, 27.5], [3.43, 0.66, 27.05], [0.77, 9.39, 26.93], [1.03, 2.08, 25.74], [3.99, 5.46, 43.7], [4.83, 7.73, 42.52], [2.08, 7.04, 42.54], [0.97, 8.51, 41.79], [3.76, 6.2, 41.97], [5.45, 5.37, 41.43], [2.67, 4.66, 41.44], [3.5, 6.96, 40.15], [0.72, 7.75, 40.01], [1.5, 5.32, 38.88], [4.32, 4.59, 38.86], [3.24, 6.2, 38.31], [0.47, 8.58, 38.27], [2.15, 7.78, 37.71], [4.99, 7.03, 37.69], [0.2, 4.57, 36.51], [3.01, 5.4, 36.45], [3.74, 7.75, 35.28], [1.06, 7.0, 35.26], [5.5, 8.59, 34.68], [2.74, 6.19, 34.68], [4.42, 5.38, 34.11], [1.73, 4.64, 34.08], [2.48, 6.97, 32.91], [5.28, 7.8, 32.84], [0.48, 5.35, 31.67], [3.33, 4.6, 31.66], [2.23, 6.19, 31.07], [5.01, 8.58, 31.08], [1.16, 7.8, 30.5], [3.98, 7.03, 30.49], [4.71, 4.6, 29.35], [1.79, 5.48, 29.18], [2.85, 7.68, 27.93], [0.15, 6.96, 27.74], [4.55, 8.59, 27.43], [1.86, 6.11, 27.35], [3.6, 5.31, 27.05], [0.78, 4.52, 26.91], [2.16, 6.74, 25.46]], "relaxed_positions_A": [[3.14, 0.11, 6.7], [1.68, 2.53, 6.98], [3.95, 8.76, 8.08], [0.04, 0.1, 7.78], [3.32, 0.69, 9.24], [2.09, 2.95, 9.54], [4.89, 3.02, 8.46], [3.94, 2.36, 10.1], [0.02, 1.65, 10.77], [2.77, 1.69, 11.62], [4.18, 4.07, 11.17], [1.32, 4.08, 11.54], [2.74, 0.0, 12.63], [4.01, 0.8, 13.76], [1.26, 0.81, 13.77], [5.41, 3.21, 13.79], [2.63, 3.2, 13.8], [1.35, 2.4, 14.94], [2.63, 1.6, 16.07], [5.41, 1.59, 16.08], [1.26, 3.98, 16.1], [4.01, 4.0, 16.11], [5.5, 0.0, 17.24], [1.25, 0.8, 18.38], [4.03, 0.81, 18.39], [2.65, 3.21, 18.41], [5.4, 3.2, 18.41], [4.12, 2.4, 19.55], [5.4, 1.62, 20.69], [2.67, 1.51, 20.65], [4.14, 4.02, 20.65], [1.34, 4.05, 20.74], [2.75, 9.57, 21.86], [4.13, 0.67, 22.93], [1.55, 0.94, 23.17], [0.28, 3.26, 23.13], [3.03, 3.2, 22.57], [2.04, 2.7, 24.07], [3.57, 2.15, 25.03], [2.43, 4.32, 24.93], [0.37, 4.91, 6.7], [4.44, 7.33, 6.98], [1.18, 3.96, 8.08], [2.81, 4.9, 7.78], [0.55, 5.49, 9.24], [4.86, 7.75, 9.54], [2.12, 7.82, 8.46], [1.17, 7.16, 10.1], [2.78, 6.45, 10.77], [0.01, 6.48, 11.62], [1.42, 8.86, 11.17], [4.09, 8.88, 11.54], [5.5, 4.8, 12.63], [1.25, 5.6, 13.76], [4.03, 5.61, 13.77], [2.65, 8.01, 13.79], [5.4, 8.0, 13.8], [4.12, 7.2, 14.94], [5.4, 6.39, 16.07], [2.65, 6.38, 16.08], [4.03, 8.78, 16.1], [1.25, 8.79, 16.11], [2.74, 4.8, 17.24], [4.01, 5.6, 18.38], [1.26, 5.61, 18.39], [5.41, 8.01, 18.41], [2.63, 8.0, 18.41], [1.35, 7.2, 19.55], [2.62, 6.39, 20.68], [5.41, 6.34, 20.68], [1.24, 8.77, 20.75], [3.95, 8.72, 20.69], [0.05, 4.79, 21.87], [1.32, 5.62, 22.97], [3.98, 5.51, 22.96], [2.52, 8.04, 23.07], [5.27, 7.72, 23.14], [3.88, 7.05, 24.19], [5.11, 6.1, 25.24], [3.99, 8.55, 25.38], [3.94, 0.64, 43.6], [4.78, 2.91, 42.42], [2.03, 2.21, 42.44], [0.91, 3.69, 41.7], [3.71, 1.37, 41.87], [5.4, 0.54, 41.33], [2.62, 9.43, 41.34], [3.44, 2.14, 40.05], [0.67, 2.92, 39.91], [1.45, 0.5, 38.78], [4.27, 9.36, 38.76], [3.19, 1.37, 38.21], [0.42, 3.76, 38.17], [2.1, 2.95, 37.62], [4.94, 2.21, 37.59], [0.15, 9.34, 36.41], [2.95, 0.57, 36.35], [3.69, 2.92, 35.18], [1.01, 2.17, 35.16], [5.45, 3.76, 34.58], [2.69, 1.36, 34.58], [4.37, 0.56, 34.01], [1.68, 9.4, 33.99], [2.42, 2.14, 32.81], [5.23, 2.97, 32.75], [0.43, 0.52, 31.58], [3.28, 9.37, 31.56], [2.18, 1.37, 31.01], [4.95, 3.76, 30.99], [1.1, 2.97, 30.41], [3.93, 2.22, 30.41], [4.73, 9.31, 29.21], [2.01, 0.62, 29.17], [2.68, 2.98, 27.93], [5.45, 2.12, 27.98], [4.5, 3.71, 27.4], [1.65, 1.4, 27.43], [3.38, 0.66, 27.01], [0.71, 9.39, 26.87], [0.99, 2.11, 25.7], [3.94, 5.44, 43.6], [4.78, 7.7, 42.42], [2.03, 7.01, 42.44], [0.91, 8.48, 41.7], [3.71, 6.17, 41.87], [5.4, 5.34, 41.33], [2.62, 4.63, 41.34], [3.44, 6.93, 40.05], [0.67, 7.72, 39.91], [1.45, 5.29, 38.78], [4.27, 4.56, 38.76], [3.19, 6.17, 38.21], [0.42, 8.55, 38.17], [2.1, 7.75, 37.62], [4.94, 7.01, 37.59], [0.15, 4.54, 36.41], [2.95, 5.37, 36.35], [3.69, 7.72, 35.18], [1.01, 6.97, 35.16], [5.45, 8.56, 34.58], [2.69, 6.16, 34.58], [4.37, 5.35, 34.01], [1.68, 4.61, 33.99], [2.42, 6.94, 32.81], [5.23, 7.77, 32.75], [0.43, 5.32, 31.58], [3.28, 4.57, 31.56], [2.18, 6.16, 30.96], [4.96, 8.56, 30.98], [1.11, 7.78, 30.41], [3.93, 7.01, 30.4], [4.65, 4.54, 29.25], [1.73, 5.47, 29.12], [2.8, 7.67, 27.87], [0.1, 6.97, 27.69], [4.49, 8.58, 27.32], [1.8, 6.11, 27.29], [3.54, 5.33, 27.01], [0.73, 4.52, 26.86], [2.12, 6.75, 25.42]], "largest_force_eV_per_A": 0.116}, "notes_on_the_results": {"warnings": ["Alone, the slab of PtF₄ has states deep in its gap, as a face that isn't fully reconstructed does. Its bare levels, the dipole and the work may therefore be far from a real surface's, and so may the line-up where the crystals hardly bond.", "ZnPtF₆'s bare levels, and so the dipole, are those of its partly filled plane, and may be far from a real surface's. So may the line-up, where the crystals hardly bond.", "The joined cell has rearranged, moving an atom of F in PtF₄ by 1.3 Å, and another search could end elsewhere.", "Alone, the slab of PtF₄ has rearranged, moving an atom of F by 2.1 Å. Its bare levels are that slab's, and the work is measured against it."]}, "run_times": ["structure search with the learned potential PET-MAD and D3 (160 atoms): 509 s on 16 vCPUs (AMD EPYC).", "r²SCAN+rVV10 potentials and edges of a bulk crystal in our DFT code, 2 runs (8 to 10 atoms): 7 to 12 s each on 16 vCPUs (AMD EPYC).", "HSE06 band edges of a bulk crystal in our DFT code, 2 runs (8 to 10 atoms): 16 to 19 s each on 16 vCPUs (AMD EPYC, Intel Xeon).", "r²SCAN+rVV10 relaxation of a slab in our DFT code, 3 runs (80 to 160 atoms): 78 to 728 s each on 16 vCPUs (Intel Xeon).", "r²SCAN+rVV10 single point of a slab in our DFT code, 3 runs (80 to 160 atoms): 28 to 129 s each on 16 vCPUs (AMD EPYC, Intel Xeon)."]}